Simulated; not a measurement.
{"reaction": "NiCl2 + SiH2Cl2 → Ni(SiH2Cl)Cl3", "what": "Oxidative addition in the gas: the metal inserts into the Si–Cl bond of SiH2Cl2.", "about": "One reaction of two uncharged molecules in the gas. The first is a precursor for atomic layer or chemical vapour deposition, a fragment of one or the product of its earlier exchanges, and the other a co-reactant, etchant, by-product or radical that it may meet. Such reactions run where doses overlap, and are only analogues of those on a surface. The reaction was listed by rule, so the same pair may react faster in another way, and its molecules may never have been made. Each is taken as a monomer, though some, such as BH3 and many of Al's, dimerise. Formulas show which atoms are joined, and no multiple bonds.", "method": {"program": "PySCF 2.15.1, in Gaussian basis sets with density fitting. Elements beyond Kr have scalar-relativistic core potentials, and lighter ones no relativity.", "search": "The learned potential OrbMol-v2 searched each molecule's shapes, conformers and spins. It sought the path from random guesses with the bonds half made, and by drawing the free molecules together, and followed each saddle down on both sides. Isomers of one complex are taken to interconvert freely.", "structures": "The lowest few forms of each molecule and the lowest path's saddles were relaxed in ωB97X-D3(BJ), in def2-TZVP with def2-SVP on C and H. So were that path's intermediates, and the reactants' complex and the deepest one where the potential binds them by over 34 kJ/mol, in one whole spin. That functional also gave the harmonic vibrations (by finite differences), the dipoles, the Mayer bond orders and the Hirshfeld charges, whose free atoms are spherical, spin-restricted Hartree–Fock ones.", "energies": "Single points on those structures in def2-TZVPD, with no counterpoise correction. ωB97M-V is the main method, and each molecule has the spin that is lowest in it. Open shells are unrestricted, and so is a singlet saddle, pair's complex or molecule with a partly filled d shell, where ωB97X-D3(BJ) finds that lower. Those states were tested for stability only in that functional, from which the others start. The d⁰ molecules of Cr, Ru and Os were tested too, unless a doubt says otherwise, but are taken as open shells only where all four functionals prefer that by 8 kJ/mol or more, since exact exchange favours it. Other singlet molecules are restricted and untested. r²SCAN has no exact exchange, and usually puts barriers too low. Spin–orbit coupling is left out, but for the levels of free O, OH and halogen atoms, which are from separate first-order PBE0 runs in our DFT code.", "CCSD(T)": "On restricted Hartree–Fock orbitals with a frozen core, in def2-TZVPP, plus MP2's change on going to def2-QZVPP. It isn't extrapolated to a complete basis. Transition metals' outer s and p shells, and the d shells of Ga to Br and In to I, are correlated in these valence bases with no counterpoise correction, which overbinds their saddles and complexes (by up to 26 kJ/mol, or 39%, in a few tests in MP2).", "thermal_terms": "Ideal gases at 1 bar, of rigid rotors with unscaled harmonic vibrations, each in one conformer. The entropy of modes under about 100 cm⁻¹ is damped by Grimme's formula. All the methods share these terms."}, "known_errors": ["Against measurements on small molecules, ωB97M-V missed three of our five marks. Its reaction enthalpies are off by 7 kJ/mol on average (8%) in 27 cases with no transition metal, which passed, and by 20 (24%) in 14 with one, which missed. Its 16 rates of abstraction are off threefold on average, which passed. Its 12 other rates are off twentyfold, and their changes between like cases by 106%, which missed. The worst are its only two of transition metals: Ti(NMe2)4 with NH3 is ten million times too slow, for no known reason, and Fe(CO)4 with H2, which changes spin, 20,000 times too fast. Its 20 activation energies are off by 7 kJ/mol (42%), which missed. In that order CCSD(T), which lacks that Ti case, is off by 6%, 16%, elevenfold, eightfold and 21%. Four more cases have no calculated rate. Nearly all the rates are of silanes and germanes, and none is of Mo, W, Ru, Rh or Ir, nor of an exchange between centres, a silylation, an addition to an oxo or a transfer of O.", "In 47 random cases with a rate, most of them small, a separate search from other random starts gave one over ten times higher in 1 (2%), by 300,000 times, and over ten times lower in 2.", "DFT refines only the potential's lowest saddle for a stage, unless that fails. "], "caution": "Some of these results are doubtful; see the notes after them.", "molecules": {"NiCl2": {"spin": "triplet", "charges_e": ["Ni +0.41"], "dipole_D": 0.01, "symmetry_number": 2}, "SiH2Cl2": {"spin": "singlet", "reacting_bonds": ["Si–Cl 2.04 Å, order 1.18"], "charges_e": ["Si +0.35"], "dipole_D": 1.23, "symmetry_number": 2}, "Ni(SiH2Cl)Cl3": {"search": "This form is from a further search, which started from a minimum that was met in seeking a path to it. It's 6 kJ/mol under the first search's in ωB97M-V, from which the path was sought.", "spin": "quintet", "reacting_bonds": ["Ni–Si 2.79 Å, order 0.27", "Ni–Cl 2.11 Å, order 1.04"], "charges_e": ["Ni +0.31"], "dipole_D": 2.33, "symmetry_number": 1}}, "the_parted_bond_in_the_product": "Si–Cl 3.45 Å, order 0.03", "reaction_enthalpy_at_298_K_kJ_mol": {"ωB97M-V": 344.7, "PW6B95-D3(BJ)": 309.0, "PBE0-D3(BJ)": 291.8, "r²SCAN-D4": 232.9, "CCSD(T)": 310.6, "range": "111.8 kJ/mol, 38% of their mean size", "signs": "agree"}, "of_which_zero_point_kJ_mol": -2.8, "reaction_entropy_at_298_K_J_mol_K": -120.2, "ωB97M-V_reaction_free_energy_at_1_bar_kJ_mol": {"100 °C": 390.4, "200 °C": 403.4, "300 °C": 416.3, "400 °C": 429.2}, "paths": [{"whole_spin": "triplet", "tries": 216, "path": "The lowest found, which DFT didn't confirm whole, so it has no rate. A lower one may exist.", "stages": [{"no_saddle_in_DFT": "The potential has one between the reactants' complex and the product. DFT converged one from it, but its descents didn't reach those minima.", "electronic_energy_of_the_potentials_saddle_over_the_free_reactants_kJ_mol": {"ωB97M-V": 208.3, "PW6B95-D3(BJ)": 183.9, "PBE0-D3(BJ)": 187.7, "r²SCAN-D4": 168.8, "range": "39.5 kJ/mol, 21% of their mean size", "signs": "agree"}}], "lowest_complexes_found": [{"what": "the reactants' complex", "enthalpy_over_the_free_reactants_at_298_K_kJ_mol": {"ωB97M-V": -41.3, "PW6B95-D3(BJ)": -39.7, "PBE0-D3(BJ)": -42.0, "r²SCAN-D4": -38.3, "range": "3.7 kJ/mol, 9% of their mean size", "signs": "agree"}, "entropy_at_298_K_J_mol_K": -133.4, "parting": ["Si–Cl 2.10 Å, order 0.94"], "forming": ["Ni–Si 3.52 Å, order 0.00", "Ni–Cl 2.39 Å, order 0.41"], "charge_on_the_first_reactants_atoms_e": -0.16, "spin_on_them": 1.94}]}, {"whole_spin": "quintet", "tries": 240, "path": "The lowest found, which DFT didn't confirm whole, so it has no rate. A lower one may exist.", "stages": [{"no_saddle_in_DFT": "The potential has one between the reactants' complex and the product. DFT converged one from it, but its descents didn't reach those minima.", "electronic_energy_of_the_potentials_saddle_over_the_free_reactants_kJ_mol": {"ωB97M-V": 447.5, "PW6B95-D3(BJ)": 406.6, "PBE0-D3(BJ)": 394.9, "r²SCAN-D4": 340.2, "range": "107.3 kJ/mol, 27% of their mean size", "signs": "agree"}}]}], "doubts": ["Some of these results are doubtful; see the notes after them."], "notes_on_the_results": {"caution": ["No triplet minimum was found for Ni(SiH2Cl)Cl3. In ωB97X-D3(BJ) every such start rearranged, the best to a form at least 381 kJ/mol lower, in which a new Cl–Si bond has formed and a ligand has left the Ni. So the values below are for a high-lying quintet, and not for what the pair would really form."], "doubts": ["CCSD(T) is unsure for Ni(SiH2Cl)Cl3, whose T1 diagnostic is 0.067.", "In ωB97X-D3(BJ) Ni(SiH2Cl)Cl3 has a triplet form at least 381 kJ/mol lower, in which a new Cl–Si bond has formed and a ligand has left the Ni, so it may not last.", "In the product an atom bridges the metal and a Si (Si–H 1.57 Å, order 0.62), which its formula doesn't show."]}, "run_times": ["search over shapes, conformers and spins, with the learned potential OrbMol-v2, 3 runs (3 to 8 atoms): 12 to 44 s each on 4 vCPUs (AMD EPYC, Intel Xeon).", "ωB97X-D3(BJ) relaxations and vibrations, and single points in four functionals, in PySCF, 3 runs (3 to 8 atoms): 596 to 9,284 s each on 16 vCPUs (AMD EPYC).", "ωB97X-D3(BJ) relaxations and vibrations, and single points in four functionals, in PySCF (5 atoms): 66 s on 4 vCPUs (AMD EPYC).", "search for a reaction's path, with the learned potential OrbMol-v2, 4 runs (8 atoms): 122 to 380 s each on 16 vCPUs (AMD EPYC, Intel Xeon).", "ωB97X-D3(BJ) saddle search and vibrations, and single points in four functionals, in PySCF, 2 runs (8 atoms): 4,132 to 11,071 s each on 8 vCPUs (AMD EPYC, Intel Xeon).", "ωB97X-D3(BJ) relaxation of a complex, its vibrations, and single points in four functionals, in PySCF (8 atoms): 1,816 s on 8 vCPUs (AMD EPYC).", "CCSD(T) in a triple-zeta basis, and MP2 in that and a quadruple-zeta one, in PySCF (3 atoms): 410 s on 8 vCPUs (AMD EPYC).", "CCSD(T) in a triple-zeta basis, and MP2 in that and a quadruple-zeta one, in PySCF (5 atoms): 63 s on 4 vCPUs (AMD EPYC).", "CCSD(T) in a triple-zeta basis, and MP2 in that and a quadruple-zeta one, in PySCF (8 atoms): 13,041 s on 16 vCPUs (Intel Xeon)."]}